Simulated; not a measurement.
{"formula": "LaRh5", "space_group": "Imma", "property": "plasma frequency and Fermi velocity", "method": {"name": "r²SCAN", "program": "The DFT code and BoltzTraP2 26.3.1", "known_error": "In our tests on 28 metals, its plasma frequencies missed the measured ones by 13% in the median and were mostly too high, most of all in the magnets Fe and FeSn, at 1.7 and 2.6 times the measured."}, "notes": ["BoltzTraP2 interpolated the bands from 3084 irreducible k-points. The sums over the Fermi surface are at 300 K, without spin–orbit coupling. The plasma frequency is Drude's, unscreened. All electrons are taken to have one mean free path λ, which isn't calculated. Correlations that make electrons heavier are left out."], "caution": "The crystal's structure or ground state is in some doubt; see the notes after the results.", "structure": {"cell": {"a": 8.448, "b": 9.211, "c": 5.339}, "sites": [["La", "4e", 0, 0.25, 0.7209], ["Rh", "4c", 0.25, 0.25, 0.25], ["Rh", "8f", 0.2708, 0, 0], ["Rh", "8h", 0, 0.0832, 0.197]], "relaxed_in": "r²SCAN", "starting_structure": "a guess, made by putting other elements into another crystal's structure, and relaxing or resizing it with learned potentials"}, "values": {"plasma_frequency_eV": 3.08, "rms_fermi_velocity_1e5_m_per_s": 2.3, "resistivity_times_mean_free_path_1e-16_ohm_m2": 13.0, "lowest_plasma_frequency_eV": 3.05, "highest_plasma_frequency_eV": 3.12, "resistivity_times_mean_free_path_along_best_axis_1e-16_ohm_m2": 12.7, "resistivity_times_mean_free_path_along_worst_axis_1e-16_ohm_m2": 13.3}, "ground_state": {"method": "r²SCAN", "program": "dft", "energy_above_hull_meV_per_atom": 26, "magnetic_order": "none"}, "notes_on_the_results": {"notes": ["The plasma frequency is 3.12 eV along a, 3.09 along c and 3.05 along b, with a root mean square of 3.08. On their own k-mesh, these sums have 1.19 states per eV and atom at the Fermi level.", "The resistivity times λ is 12.7 × 10⁻¹⁶ Ω m² along a, 13.0 along c and 13.3 along b, with a harmonic mean of 13.0.", "The remaining notes are on the crystal's structure and ground state.", "Learned potentials relaxed some other structures of this formula and put them higher, and DFT didn't calculate them, so one may still be lower."]}, "run_times": {"this_property": ["r²SCAN single point with band energies, 13 runs (12 atoms, 256 k-points): from 10 s (bands at 71 k-points) to 39 s (bands at 610 k-points) on 16 vCPUs, summing to 5.8 min.", "BoltzTraP2, band interpolation and Boltzmann transport, 5 runs (12 atoms): from 3 s (10 bands, 71 irreducible k-points) to 57 s (11 bands, 3,084 irreducible k-points) on 4 vCPUs (AMD EPYC), summing to 79 s.", "Together these used 99 vCPU-minutes."]}}